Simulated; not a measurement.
{"subject": "A substitution in water: the Si–O bond of Si(OH)₃–OH, attacked in water by H₃O⁺ (hydrolysis), with 6 further water molecules", "context": "The molecule can be a dissolved product of etching. The etchant is met in acid baths. Clusters and etchants are crossed systematically, so this needn't be a workable etch, and one step's rate isn't a film's etch rate.", "cluster_smiles": "O[Si:1](O)(O)[OH:2]", "etchant_smiles": "[OH3+:3]", "numbered_atoms": "1 is the centre, 2 leaves it, and 3 or an atom like it attacks. Protons on N, O, S and halogens are free to move, so the names are of the starting forms.", "total_charge": 1, "method": {"search": "A learned potential (OrbMol-v2), with a correction for the solvent that we fitted to DFT, searched at random for the complexes, intermediates and saddles, with protons passing directly or by way of the other molecules. It kept only paths on which the named etchant breaks the named bond, though a water may bind the centre too, and which leave the cluster's other bonds whole. So an attack by another of the molecules, on another bond or on a capping group may be faster. Most of that search ran on a quicker network that we taught to copy the potential, which then refined the lowest. All structures are closed shells, so no path by way of radicals, or of the solid's own electrons and holes, was searched.", "structures_and_vibrations": "B3LYP-D4 in PySCF, in a C-PCM continuum of water with SMD's radii (but at least 2 Å for metals), then converged the lowest candidates, followed each saddle downhill to both its ends by relaxations in short steps, and gave the vibrations, by differences of its forces. Its basis is def2-SVP on H to F, and def2-TZVP on heavier atoms without the main groups' f functions, with diffuse functions on N, chalcogens and halogens. Every structure, vibration and energy here is from DFT or beyond. ", "energies": "Final energies are single points by PySCF, in the def2-TZVPD basis with density fitting, in SMD's continuum of water at 25 °C, with SMD18's radii for Br and I and at least 2 Å for each metal. Elements past Kr have def2's scalar-relativistic core potentials, and there is no other relativity, no spin–orbit coupling and no counterpoise correction. The second continuum is C-PCM, with 1.2 times the van der Waals radii (1.32 Å for H, and at least 2.4 Å for metals) and no surface tensions. The values in a vacuum are on the same structures. There most ions with two or more negative charges don't bind their last electrons, which only the basis holds in. ωB97M-V was repeated in def2-QZVPPD, as a check of the basis. Psi4 repeated ωB97M-V as a second code, with PCMSolver's IEF-PCM on the same spheres, in the median of five tilings. It began from PySCF's orbitals in a small basis, and took from PySCF SMD's surface tensions and any core potentials' integrals.", "charges_and_bond_orders": "Charges, Wiberg's bond orders (both in intrinsic atomic orbitals) and frontier levels are ωB97M-V's in SMD. Atoms are numbered by their lines in that point's own structure, and angles are in degrees.", "free_energies": "A free energy adds to each method's energy the zero-point and thermal terms of a rigid rotor and harmonic oscillator, with Grimme's free-rotor entropy for soft modes, at 1 mol/L. Each state is the lowest arrangement that was found for it, with no symmetry number or entropy of conformers, so values are for one bond. Changes of conformer and of hydrogen bonds, the moves of protons away from an intermediate's centre or within the reactants' and products' complexes, and a metal's uptake of water are all taken to be fast.", "barriers_and_rates": "The barrier is the largest rise in free energy along the path, from the separate reactants, their complex, or any intermediate that is reached before that rise's top. B3LYP-D4, with estimated thermal terms, judges which minima off the path are so reached. But where such a minimum seemed deep enough to raise the barrier, and its way in lay within about 30 kJ/mol of that top, ωB97M-V at 25 °C settles it for all methods. Every method's barrier is along the path that is lowest by ωB97M-V, which needn't be its own lowest. Rates are Eyring's, with no tunnelling or recrossing. The continuum is that of pure water at 25 °C at every temperature, which is a rough stand-in for a hot or concentrated bath, and its own entropy is counted in the energy. Bringing molecules together costs a gas's entropy here, so a barrier from the separate reactants probably grows too fast with temperature, by roughly 15 kJ/mol in 100 K, and these rates give no reliable activation energy."}, "known_errors": "These calculations missed their check against measurements, in every method. On 31 measured rates of molecules in water, ωB97M-V's barriers are 13 kJ/mol (17%) off on average, which is over a hundredfold in rate. It orders 49 of 53 clearly different pairs of molecules' rates rightly, but its differences are about as far off as the measured ones are large. Against 19 etch rates of Si, Ge and their compounds, each taken as one site's barrier, it's 27 kJ/mol (30%) off, and orders only 16 of 21 clear pairs rightly, so it doesn't predict selectivities. Its 22 activation energies are 30 kJ/mol (51%) too low on average. No molecule tested an oxidation, fluoride's attack on Si, or any bond of Si or Ge but Si–O, and nothing tested HfO₂, ZrO₂, a low-k film or any III–V compound but AlN. For Si–O bonds, ωB97M-V's barriers are 13 kJ/mol (19%) too high on average for four methylsiloxanes with H₃O⁺ and OH⁻, but 30 (30%) too low against six etch rates of silica. H₃O⁺ has to stay beside the bond, and one of its own few waters attacks, so its barrier is probably higher than in a bath. Water's own path also runs in such a bath, so a barrier above water's doesn't mean that this etchant slows the step. In our own tests, three new searches in place of the one, with an earlier and less thorough way of following them up, moved 102 barriers by 4 kJ/mol (6%) on average, 13 of them by over 10, and by at most 26. Converging and vibrating the structures again in a triple-zeta basis on every atom moved 21 smaller cases' barriers by 1.2 kJ/mol (1.4%) on average, and by at most 4. The forces leave out the grid's response. Adding it, on a finer grid, moved 34 structures' free energies by 0.3 kJ/mol on average (0.4% of a typical barrier), and by at most 3.", "separate_reactants": {"about": "The zero of every level is the cluster alone at 1 mol/L, and the etchant together with its waters at 1 mol/L, each in the continuum. The etchant's waters are arranged as in a further search, for forms with fewer hydrogen bonds, whose softer vibrations lower the free energy. ", "cluster": {"centre": "Si2", "centre's_charge": 1.97, "centre's_neighbours": [{"atoms": "Si2–O5", "group": "OH, which leaves", "length_ang": 1.635, "bond_order": 0.75, "charge": -0.92, "hydrogen_bonds_accepted": 0}, {"atoms": "Si2–O1", "group": "OH", "length_ang": 1.635, "bond_order": 0.75, "charge": -0.92, "hydrogen_bonds_accepted": 0, "angle_from_the_leaving_atom": 114}, {"atoms": "Si2–O3", "group": "OH", "length_ang": 1.635, "bond_order": 0.75, "charge": -0.92, "hydrogen_bonds_accepted": 0, "angle_from_the_leaving_atom": 101}, {"atoms": "Si2–O4", "group": "OH", "length_ang": 1.635, "bond_order": 0.75, "charge": -0.92, "hydrogen_bonds_accepted": 0, "angle_from_the_leaving_atom": 114}], "highest_filled_eV": -11.397, "lowest_empty_eV": 0.559}, "etchant_with_its_waters": {"molecules": "H₃O⁺ + 6 H₂O", "highest_filled_eV": -11.662, "imaginary_modes_counted_as_real_per_cm": ["61i", "9i"]}}, "mechanism": "associative: the centre takes a new group, and the bond breaks afterwards", "lowest_path_found": [{"point": "the reactants' complex", "molecules": "SiH₄O₄ + H₃O⁺ + 6 H₂O", "energy_without_thermal_terms_by_ωB97M-V_kJ_per_mol": -66.5, "centre": "Si2", "centre's_charge": 1.95, "centre's_neighbours": [{"atoms": "Si2–O5", "group": "OH, which leaves", "length_ang": 1.637, "bond_order": 0.73, "charge": -0.91, "hydrogen_bonds_accepted": 1}, {"atoms": "Si2–O1", "group": "OH", "length_ang": 1.642, "bond_order": 0.73, "charge": -0.9, "hydrogen_bonds_accepted": 1, "angle_from_the_leaving_atom": 110}, {"atoms": "Si2–O3", "group": "OH", "length_ang": 1.625, "bond_order": 0.78, "charge": -0.94, "hydrogen_bonds_accepted": 0, "angle_from_the_leaving_atom": 112}, {"atoms": "Si2–O4", "group": "OH", "length_ang": 1.638, "bond_order": 0.75, "charge": -0.92, "hydrogen_bonds_accepted": 0, "angle_from_the_leaving_atom": 105}]}, {"point": "saddle 1", "what": "Between the two ends of its descents, Si2–O11 forms and H27 moves from O10 to O5.", "unstable_mode_per_cm": "196i", "that_mode_mostly_changes": ["Si2–O11", "O10–H27"], "free_energy_at_25_C_kJ_per_mol": {"ωB97M-V": 63.1, "PBE0-D3(BJ)": 65.1, "r²SCAN-D4": 58.0, "LC-ωPBE-D3(BJ)": 68.2, "ωB97M-V in C-PCM": 63.7}, "energy_without_thermal_terms_by_ωB97M-V_kJ_per_mol": -11.7, "note": "By ωB97M-V, with the thermal terms, it lies under a neighbouring minimum, and so is no barrier from that side.", "centre": "Si2", "centre's_charge": 1.91, "centre's_neighbours": [{"atoms": "Si2–O5", "group": "OH₂, which leaves", "length_ang": 1.732, "bond_order": 0.55, "charge": -0.75, "hydrogen_bonds_accepted": 0}, {"atoms": "Si2–O1", "group": "OH", "length_ang": 1.64, "bond_order": 0.73, "charge": -0.9, "hydrogen_bonds_accepted": 1, "angle_from_the_leaving_atom": 98}, {"atoms": "Si2–O3", "group": "OH", "length_ang": 1.638, "bond_order": 0.76, "charge": -0.91, "hydrogen_bonds_accepted": 0, "angle_from_the_leaving_atom": 97}, {"atoms": "Si2–O4", "group": "OH", "length_ang": 1.637, "bond_order": 0.76, "charge": -0.9, "hydrogen_bonds_accepted": 0, "angle_from_the_leaving_atom": 95}, {"atoms": "Si2–O11", "group": "OH₂", "length_ang": 2.281, "bond_order": 0.22, "charge": -0.74, "hydrogen_bonds_accepted": 0, "angle_from_the_leaving_atom": 178}], "other_changing_bonds": [{"atoms": "O5–H27", "length_ang": 1.091, "bond_order": 0.54}, {"atoms": "O10–H27", "length_ang": 1.366, "bond_order": 0.29}]}, {"point": "intermediate 1", "what": "an adduct", "molecules": "SiH₇O₅⁺ + 6 H₂O", "free_energy_at_25_C_kJ_per_mol": {"ωB97M-V": 63.1, "PBE0-D3(BJ)": 65.8, "r²SCAN-D4": 58.3, "LC-ωPBE-D3(BJ)": 69.0, "ωB97M-V in C-PCM": 66.5}, "energy_without_thermal_terms_by_ωB97M-V_kJ_per_mol": -31.1, "centre": "Si2", "centre's_charge": 1.89, "centre's_neighbours": [{"atoms": "Si2–O5", "group": "OH₂, which leaves", "length_ang": 1.85, "bond_order": 0.44, "charge": -0.72, "hydrogen_bonds_accepted": 0}, {"atoms": "Si2–O1", "group": "OH", "length_ang": 1.651, "bond_order": 0.74, "charge": -0.91, "hydrogen_bonds_accepted": 0, "angle_from_the_leaving_atom": 92}, {"atoms": "Si2–O3", "group": "OH", "length_ang": 1.654, "bond_order": 0.72, "charge": -0.9, "hydrogen_bonds_accepted": 1, "angle_from_the_leaving_atom": 95}, {"atoms": "Si2–O4", "group": "OH", "length_ang": 1.653, "bond_order": 0.73, "charge": -0.91, "hydrogen_bonds_accepted": 0, "angle_from_the_leaving_atom": 88}, {"atoms": "Si2–O9", "group": "OH₂", "length_ang": 1.885, "bond_order": 0.41, "charge": -0.7, "hydrogen_bonds_accepted": 0, "angle_from_the_leaving_atom": 178}]}, {"point": "saddle 2", "what": "Between the two ends of its descents, H25 moves from O9 to O12.", "unstable_mode_per_cm": "552i", "that_mode_mostly_changes": ["O12–H25", "O9–H25"], "free_energy_at_25_C_kJ_per_mol": {"ωB97M-V": 62.3, "PBE0-D3(BJ)": 60.8, "r²SCAN-D4": 52.1, "LC-ωPBE-D3(BJ)": 65.1, "ωB97M-V in C-PCM": 63.9}, "energy_without_thermal_terms_by_ωB97M-V_kJ_per_mol": -21.2, "note": "By ωB97M-V, with the thermal terms, it lies under a neighbouring minimum, and so is no barrier from that side.", "centre": "Si2", "centre's_charge": 1.89, "centre's_neighbours": [{"atoms": "Si2–O5", "group": "OH₂, which leaves", "length_ang": 1.872, "bond_order": 0.43, "charge": -0.72, "hydrogen_bonds_accepted": 0}, {"atoms": "Si2–O1", "group": "OH", "length_ang": 1.652, "bond_order": 0.74, "charge": -0.91, "hydrogen_bonds_accepted": 0, "angle_from_the_leaving_atom": 87}, {"atoms": "Si2–O3", "group": "OH", "length_ang": 1.667, "bond_order": 0.69, "charge": -0.88, "hydrogen_bonds_accepted": 1, "angle_from_the_leaving_atom": 88}, {"atoms": "Si2–O4", "group": "OH", "length_ang": 1.674, "bond_order": 0.69, "charge": -0.88, "hydrogen_bonds_accepted": 1, "angle_from_the_leaving_atom": 91}, {"atoms": "Si2–O9", "group": "OH₂", "length_ang": 1.805, "bond_order": 0.49, "charge": -0.77, "hydrogen_bonds_accepted": 0, "angle_from_the_leaving_atom": 176}], "other_changing_bonds": [{"atoms": "O9–H25", "length_ang": 1.191, "bond_order": 0.44}, {"atoms": "O12–H25", "length_ang": 1.234, "bond_order": 0.4}]}, {"point": "intermediate 2", "what": "an adduct", "molecules": "SiH₆O₅ + H₃O⁺ + 5 H₂O", "free_energy_at_25_C_kJ_per_mol": {"ωB97M-V": 65.2, "PBE0-D3(BJ)": 62.5, "r²SCAN-D4": 56.5, "LC-ωPBE-D3(BJ)": 68.7, "ωB97M-V in C-PCM": 66.0}, "energy_without_thermal_terms_by_ωB97M-V_kJ_per_mol": -30.6, "centre": "Si2", "centre's_charge": 1.89, "centre's_neighbours": [{"atoms": "Si2–O5", "group": "OH₂, which leaves", "length_ang": 1.955, "bond_order": 0.35, "charge": -0.69, "hydrogen_bonds_accepted": 0}, {"atoms": "Si2–O1", "group": "OH", "length_ang": 1.68, "bond_order": 0.68, "charge": -0.89, "hydrogen_bonds_accepted": 1, "angle_from_the_leaving_atom": 86}, {"atoms": "Si2–O3", "group": "OH", "length_ang": 1.661, "bond_order": 0.73, "charge": -0.91, "hydrogen_bonds_accepted": 0, "angle_from_the_leaving_atom": 84}, {"atoms": "Si2–O4", "group": "OH", "length_ang": 1.671, "bond_order": 0.68, "charge": -0.88, "hydrogen_bonds_accepted": 1, "angle_from_the_leaving_atom": 83}, {"atoms": "Si2–O12", "group": "OH", "length_ang": 1.731, "bond_order": 0.61, "charge": -0.9, "hydrogen_bonds_accepted": 1, "angle_from_the_leaving_atom": 175}]}, {"point": "saddle 3", "what": "Between the two ends of its descents, Si2–O5 breaks.", "unstable_mode_per_cm": "144i", "that_mode_mostly_changes": ["Si2–O5"], "free_energy_at_25_C_kJ_per_mol": {"ωB97M-V": 66.1, "PBE0-D3(BJ)": 66.1, "r²SCAN-D4": 60.3, "LC-ωPBE-D3(BJ)": 72.9, "ωB97M-V in C-PCM": 64.3}, "energy_without_thermal_terms_by_ωB97M-V_kJ_per_mol": -21.5, "centre": "Si2", "centre's_charge": 1.92, "centre's_neighbours": [{"atoms": "Si2–O5", "group": "OH₂, which leaves", "length_ang": 2.346, "bond_order": 0.19, "charge": -0.74, "hydrogen_bonds_accepted": 0}, {"atoms": "Si2–O1", "group": "OH", "length_ang": 1.654, "bond_order": 0.71, "charge": -0.88, "hydrogen_bonds_accepted": 1, "angle_from_the_leaving_atom": 78}, {"atoms": "Si2–O3", "group": "OH", "length_ang": 1.643, "bond_order": 0.75, "charge": -0.91, "hydrogen_bonds_accepted": 0, "angle_from_the_leaving_atom": 78}, {"atoms": "Si2–O4", "group": "OH", "length_ang": 1.657, "bond_order": 0.71, "charge": -0.87, "hydrogen_bonds_accepted": 1, "angle_from_the_leaving_atom": 80}, {"atoms": "Si2–O12", "group": "OH", "length_ang": 1.686, "bond_order": 0.67, "charge": -0.9, "hydrogen_bonds_accepted": 1, "angle_from_the_leaving_atom": 176}]}, {"point": "the products' complex", "molecules": "SiH₄O₄ + H₃O⁺ + 6 H₂O", "energy_without_thermal_terms_by_ωB97M-V_kJ_per_mol": -65.3, "centre": "Si2", "centre's_charge": 1.95, "centre's_neighbours": [{"atoms": "Si2–O5", "group": "OH₂, which leaves", "length_ang": 3.612, "bond_order": 0, "charge": -0.74, "hydrogen_bonds_accepted": 2}, {"atoms": "Si2–O1", "group": "OH", "length_ang": 1.629, "bond_order": 0.77, "charge": -0.94, "hydrogen_bonds_accepted": 0}, {"atoms": "Si2–O3", "group": "OH", "length_ang": 1.633, "bond_order": 0.76, "charge": -0.92, "hydrogen_bonds_accepted": 0}, {"atoms": "Si2–O4", "group": "OH", "length_ang": 1.64, "bond_order": 0.73, "charge": -0.91, "hydrogen_bonds_accepted": 1}, {"atoms": "Si2–O9", "group": "OH", "length_ang": 1.641, "bond_order": 0.73, "charge": -0.91, "hydrogen_bonds_accepted": 1}]}], "barrier": {"range_over_the_methods_kJ_per_mol": 12.6, "that_range_as_percent_of_ωB97M-V's_barrier": 19, "by_ωB97M-V_it_runs": "from the separate reactants to saddle 3", "its_parts_by_ωB97M-V_kJ_per_mol": {"energy_in_a_vacuum": -60.2, "the_continuum": 38.7, "zero_point_energy": 20.1, "thermal_enthalpy": -8.9, "minus_T_times_entropy": 76.4}, "the_same_rise_by_the_structures'_B3LYP-D4_kJ_per_mol": 65.8, "the_same_rise_in_repeats_kJ_per_mol": {"ωB97M-V/def2-QZVPPD": 68.4, "ωB97M-V by Psi4": 66.6}}, "rates": [{"celsius": 25, "barrier_by_ωB97M-V_kJ_per_mol": 66.1, "log10_of_the_rate_per_second_with_1_mol_per_L_of_etchant": {"ωB97M-V": 1.2, "PBE0-D3(BJ)": 1.2, "r²SCAN-D4": 2.2, "LC-ωPBE-D3(BJ)": 0.0, "ωB97M-V in C-PCM": 1.1}, "log10_of_the_dilute_rate_constant_from_the_separate_reactants_by_ωB97M-V_L_per_mol_s": 1.2}, {"celsius": 80, "barrier_by_ωB97M-V_kJ_per_mol": 79.6, "log10_of_the_rate_per_second_with_1_mol_per_L_of_etchant": {"ωB97M-V": 1.1, "PBE0-D3(BJ)": 1.1, "r²SCAN-D4": 1.9, "LC-ωPBE-D3(BJ)": 0.1, "ωB97M-V in C-PCM": 1.0}}, {"celsius": 160, "barrier_by_ωB97M-V_kJ_per_mol": 99.7, "log10_of_the_rate_per_second_with_1_mol_per_L_of_etchant": {"ωB97M-V": 0.9, "PBE0-D3(BJ)": 1.0, "r²SCAN-D4": 1.7, "LC-ωPBE-D3(BJ)": 0.2, "ωB97M-V in C-PCM": 0.8}}], "another_path": {"mechanism": "associative: the centre takes a new group, and the bond breaks afterwards", "points": ["the reactants' complex", "saddle 1", "intermediate 1", {"point": "saddle 4", "what": "Between the two ends of its descents, Si2–O5 breaks and H25 moves from O9 to O12.", "unstable_mode_per_cm": "380i", "that_mode_mostly_changes": ["O12–H25", "O9–H25"], "free_energy_at_25_C_kJ_per_mol": {"ωB97M-V": 68.5, "PBE0-D3(BJ)": 68.8, "r²SCAN-D4": 59.1, "LC-ωPBE-D3(BJ)": 74.5, "ωB97M-V in C-PCM": 71.7}, "energy_without_thermal_terms_by_ωB97M-V_kJ_per_mol": -21.5, "centre": "Si2", "centre's_charge": 1.9, "centre's_neighbours": [{"atoms": "Si2–O5", "group": "OH₂, which leaves", "length_ang": 1.996, "bond_order": 0.35, "charge": -0.7, "hydrogen_bonds_accepted": 0}, {"atoms": "Si2–O1", "group": "OH", "length_ang": 1.645, "bond_order": 0.75, "charge": -0.91, "hydrogen_bonds_accepted": 0, "angle_from_the_leaving_atom": 89}, {"atoms": "Si2–O3", "group": "OH", "length_ang": 1.662, "bond_order": 0.71, "charge": -0.88, "hydrogen_bonds_accepted": 1, "angle_from_the_leaving_atom": 89}, {"atoms": "Si2–O4", "group": "OH", "length_ang": 1.645, "bond_order": 0.74, "charge": -0.9, "hydrogen_bonds_accepted": 1, "angle_from_the_leaving_atom": 87}, {"atoms": "Si2–O9", "group": "OH₂", "length_ang": 1.784, "bond_order": 0.5, "charge": -0.75, "hydrogen_bonds_accepted": 0, "angle_from_the_leaving_atom": 178}], "other_changing_bonds": [{"atoms": "O9–H25", "length_ang": 1.155, "bond_order": 0.47}, {"atoms": "O12–H25", "length_ang": 1.277, "bond_order": 0.36}]}, "the products' complex"], "barrier_at_25_C_kJ_per_mol": {"ωB97M-V": 68.5, "PBE0-D3(BJ)": 68.8, "r²SCAN-D4": 59.1, "LC-ωPBE-D3(BJ)": 74.5, "ωB97M-V in C-PCM": 71.7}}, "other_saddles_or_held_points": {"about": "These are the structures' own B3LYP-D4 energies, with no thermal terms, above the reactants' complex. None is on the paths above.", "list": [{"between": ["the reactants' complex", "an adduct"], "is_a_saddle": true, "energy_kJ_per_mol": 59.9, "changing_bonds_ang": ["Si–O 2.29"]}, {"between": ["intermediate 1", "an adduct"], "is_a_saddle": true, "energy_kJ_per_mol": 68.3, "changing_bonds_ang": ["O–H 1.22", "O–H 1.20"]}, {"between": ["intermediate 2", "an adduct"], "is_a_saddle": true, "energy_kJ_per_mol": 74.6, "changing_bonds_ang": ["O–H 1.27", "O–H 1.16"]}, {"between": ["the products' complex", "an adduct"], "is_a_saddle": true, "energy_kJ_per_mol": 77.1, "changing_bonds_ang": ["O–H 1.38", "O–H 1.09", "O–H 1.06", "O–H 1.47", "O–H 1.23", "O–H 1.19"]}, {"between": ["intermediate 2", "an adduct"], "is_a_saddle": true, "energy_kJ_per_mol": 77.3, "changing_bonds_ang": ["O–H 1.41", "O–H 1.08", "O–H 1.07", "O–H 1.43", "O–H 1.28", "O–H 1.15"]}, {"between": ["an adduct", "an adduct"], "is_a_saddle": true, "energy_kJ_per_mol": 77.4, "changing_bonds_ang": ["O–H 1.29", "O–H 1.15"]}]}, "starts_in_the_search": 9327, "series": ["Si–OH, with OH or OSiH₃ on the centre, in which what changes is the number of OSiH₃ groups on the centre", "Si–OH, with OH or F on the centre, in which what changes is the number of F groups on the centre", "Si(OH)₃ bound to a precursor's leftover group, in which what changes is the group that leaves", "Si–OH, with OH or CH₃ on the centre, in which what changes is the number of CH₃ groups on the centre", "Si(OH)₃–OH with each etchant"], "structures_ang": {"the separate cluster": ["O -0.570 -1.533 0.011", "Si 0.000 -0.001 0.001", "O -1.111 1.107 -0.460", "O 1.263 -0.134 -1.029", "O 0.416 0.558 1.480", "H -1.345 -1.737 0.555", "H -1.536 1.007 -1.324", "H 1.793 0.654 -1.218", "H 1.091 0.079 1.984"], "the reactants' complex": ["O -1.124 1.543 0.128", "Si -1.899 0.208 -0.431", "O -2.289 -0.728 0.839", "O -3.284 0.561 -1.231", "O -0.967 -0.581 -1.522", "O 0.777 1.174 2.079", "O 0.252 3.088 -1.639", "O 1.345 -2.385 0.962", "O -0.075 -3.111 -1.043", "O 1.358 0.611 -2.088", "O 2.434 -0.196 0.327", "O -0.294 -1.238 2.632", "H -0.685 2.154 -0.517", "H -1.607 -0.951 1.519", "H -4.029 0.926 -0.731", "H 0.071 1.436 1.441", "H -0.100 -0.171 -1.796", "H 0.938 1.945 2.644", "H -0.508 -2.252 -1.272", "H 0.779 3.805 -1.252", "H -0.256 3.501 -2.356", "H 0.775 -2.723 0.173", "H 0.701 -2.064 1.673", "H -0.796 -3.714 -0.804", "H 1.971 0.399 0.963", "H 1.102 1.563 -2.054", "H 1.795 0.473 -2.942", "H 2.120 0.093 -0.563", "H 1.834 -1.512 0.646", "H -0.455 -1.517 3.547", "H 0.118 -0.336 2.667"], "saddle 1": ["O -1.204 0.246 0.149", "Si 0.112 0.845 0.922", "O 1.305 -0.223 1.269", "O -0.006 2.224 1.797", "O 0.881 1.592 -0.439", "O -0.997 -2.474 -0.250", "O -1.893 0.945 -2.391", "O -0.739 -2.733 2.489", "O 1.076 -2.178 -2.060", "O 0.818 0.446 -2.608", "O -0.897 -0.075 2.749", "O 2.953 3.105 -0.158", "H -1.445 0.582 -0.752", "H 1.235 -0.783 2.054", "H -0.279 2.141 2.722", "H 1.696 2.188 -0.308", "H -1.791 -2.863 -0.649", "H 0.362 -2.359 -1.403", "H -1.195 -1.513 -0.143", "H -2.605 0.391 -2.751", "H -2.169 1.860 -2.565", "H -1.452 -3.263 2.877", "H -0.863 -2.800 1.512", "H 0.947 -0.529 -2.435", "H 1.903 -2.379 -1.597", "H -0.144 0.552 -2.786", "H 0.911 1.085 -1.405", "H -1.827 0.195 2.812", "H -0.916 -1.074 2.717", "H 2.708 4.023 0.043", "H 3.514 2.828 0.585"], "intermediate 1": ["O -2.754 -1.361 0.380", "Si -1.333 -0.535 0.540", "O -0.828 0.515 -0.633", "O -0.425 -0.651 1.917", "O -0.368 -1.969 -0.120", "O 0.874 2.468 0.338", "O 2.180 -1.443 -0.327", "O 2.842 0.701 1.147", "O -2.376 0.877 1.226", "O 0.909 -0.406 -2.547", "O -0.861 -2.497 -2.613", "O -1.182 2.982 2.051", "H -2.694 -2.300 0.156", "H -0.241 0.178 -1.354", "H -0.569 0.018 2.601", "H -0.601 -2.275 -1.061", "H 0.274 1.839 -0.128", "H 0.637 -1.841 -0.114", "H 1.140 3.124 -0.326", "H 2.842 -2.144 -0.230", "H 2.469 -0.690 0.262", "H 2.172 1.381 0.893", "H 2.711 0.562 2.097", "H -3.065 0.629 1.865", "H -1.929 1.743 1.561", "H 1.368 0.220 -3.126", "H 1.581 -0.752 -1.916", "H -0.214 -1.814 -2.901", "H -0.520 -3.341 -2.947", "H -1.661 3.798 1.837", "H -0.378 2.984 1.473"], "saddle 2": ["O -2.627 -1.209 -0.674", "Si -1.233 -0.394 -0.325", "O -0.705 0.862 -1.285", "O -0.318 -0.923 0.973", "O -0.351 -1.578 -1.475", "O 0.696 3.083 -0.552", "O 2.188 -1.049 -1.473", "O 2.641 1.114 0.132", "O -2.032 0.834 0.729", "O 1.144 0.787 2.523", "O -0.853 -4.142 -1.355", "O -0.657 2.582 1.694", "H -3.448 -0.854 -0.306", "H -0.288 0.603 -2.120", "H 0.268 -1.676 0.804", "H -0.562 -2.564 -1.413", "H 0.141 2.376 -0.959", "H 0.659 -1.454 -1.502", "H 0.650 3.850 -1.143", "H 2.750 -1.765 -1.140", "H 2.357 -0.275 -0.870", "H 2.117 1.873 -0.197", "H 2.279 0.961 1.031", "H -2.549 0.469 1.466", "H -1.376 1.712 1.195", "H 0.606 0.070 2.108", "H 1.351 0.495 3.423", "H -1.600 -4.387 -1.924", "H -1.118 -4.426 -0.464", "H -0.165 2.977 0.922", "H 0.035 2.049 2.175"], "intermediate 2": ["O 1.914 -1.149 -0.639", "Si 0.607 -1.908 0.095", "O 0.491 -3.553 -0.103", "O -0.723 -0.991 0.523", "O -0.221 -1.859 -1.675", "O 0.786 2.358 0.847", "O -2.601 0.633 -0.547", "O -1.752 2.771 0.895", "O -0.929 0.495 -2.657", "O 1.540 0.656 2.632", "O 1.370 1.429 -1.445", "O 1.231 -1.883 1.709", "H 2.660 -1.004 -0.037", "H 0.790 -4.075 0.655", "H -0.731 -0.740 1.459", "H 0.246 -2.374 -2.354", "H -0.228 2.508 0.899", "H -0.455 -0.973 -2.090", "H 1.010 1.985 -0.099", "H -3.502 0.277 -0.518", "H -2.012 -0.061 -0.159", "H -2.127 2.745 1.790", "H -2.172 2.016 0.408", "H -1.256 0.540 -3.569", "H -1.701 0.661 -2.062", "H 1.028 0.739 3.451", "H 1.054 1.660 1.548", "H 0.548 1.277 -1.966", "H 1.665 0.513 -1.229", "H 1.441 -0.292 2.351", "H 2.028 -2.403 1.886"], "saddle 3": ["O 1.932 -1.188 -0.619", "Si 0.740 -1.926 0.259", "O 0.446 -3.519 -0.015", "O -0.612 -1.010 0.536", "O -0.188 -1.906 -1.896", "O 0.806 2.326 0.863", "O -2.547 0.534 -0.601", "O -1.746 2.480 1.126", "O -0.902 0.637 -2.749", "O 1.812 0.721 2.626", "O 1.368 1.396 -1.426", "O 1.504 -1.896 1.762", "H 2.780 -1.112 -0.153", "H 0.795 -4.133 0.649", "H -0.641 -0.621 1.425", "H -0.425 -1.018 -2.257", "H -2.081 3.351 0.862", "H -1.015 -2.411 -1.910", "H 1.017 1.952 -0.089", "H -3.437 0.151 -0.585", "H -1.941 -0.158 -0.240", "H -0.213 2.388 0.968", "H -2.150 1.833 0.494", "H -1.236 0.845 -3.635", "H -1.664 0.718 -2.127", "H 1.374 0.813 3.487", "H 1.171 1.671 1.557", "H 0.553 1.266 -1.968", "H 1.650 0.476 -1.214", "H 1.725 -0.234 2.390", "H 1.124 -2.426 2.479"], "the products' complex": ["O -2.004 2.219 -0.084", "Si -0.763 1.765 -1.036", "O -0.644 2.778 -2.312", "O -1.095 0.273 -1.630", "O -2.183 0.476 2.025", "O 1.701 -1.575 1.892", "O 0.343 -2.594 0.009", "O 2.843 0.447 -1.286", "O 0.666 1.780 -0.228", "O 1.046 -1.331 -2.135", "O -2.039 -1.564 0.177", "O 0.500 0.827 2.287", "H -2.176 1.675 0.724", "H -0.367 3.694 -2.160", "H -0.341 -0.289 -1.942", "H -2.277 -0.365 1.518", "H 2.614 -1.407 1.608", "H -0.615 -2.275 0.131", "H 0.912 -2.184 0.778", "H 0.663 -2.167 -0.860", "H -2.866 0.466 2.712", "H 2.139 1.028 -0.911", "H 3.297 0.990 -1.948", "H 0.661 1.478 0.721", "H 1.313 -0.682 2.084", "H 1.250 -1.800 -2.959", "H 1.817 -0.728 -1.934", "H -2.790 -2.119 -0.086", "H -1.898 -0.915 -0.557", "H -0.479 0.704 2.375", "H 0.772 1.395 3.025"], "saddle 4": ["O -3.117 -1.088 -0.007", "Si -1.621 -0.404 0.014", "O -1.343 0.997 -0.836", "O -0.386 -1.187 0.767", "O -1.153 -1.436 -1.628", "O 0.323 3.036 -0.073", "O 2.276 1.003 -0.539", "O 1.268 -3.042 -0.265", "O -2.019 0.580 1.448", "O 1.607 0.120 2.067", "O 1.370 -0.986 -2.132", "O -0.276 2.017 2.346", "H -3.272 -1.834 -0.603", "H -1.089 0.900 -1.765", "H 0.116 -1.929 0.338", "H -0.201 -1.277 -1.938", "H -0.379 2.442 -0.428", "H -1.729 -1.347 -2.407", "H 0.151 3.916 -0.439", "H 1.699 1.796 -0.511", "H 2.221 0.653 0.376", "H 0.870 -3.850 -0.625", "H 1.493 -2.497 -1.050", "H -2.454 0.107 2.176", "H -1.209 1.270 1.897", "H 0.903 -0.465 1.692", "H 2.071 -0.402 2.739", "H 1.708 -0.868 -3.032", "H 1.706 -0.215 -1.593", "H -0.030 2.591 1.573", "H 0.497 1.398 2.439"]}, "run_times": ["search by a learned potential (OrbMol-v2) plus a model of solvation (31 atoms): 789 s on 32 vCPUs (AMD EPYC).", "convergence of saddles, with the descents to their ends, by B3LYP-D4 in C-PCM water, in PySCF, 10 runs (31 atoms): 357 to 1,812 s each on 8 vCPUs (AMD EPYC, Intel Xeon).", "relaxation of the lowest candidates by B3LYP-D4 in C-PCM water, in PySCF, 5 runs (31 atoms): 143 to 1,129 s each on 8 vCPUs (AMD EPYC, Intel Xeon).", "vibrations by B3LYP-D4 in C-PCM water, in PySCF, 8 runs (31 atoms): 578 to 1,614 s each on 32 vCPUs (AMD EPYC, Intel Xeon).", "def2-TZVPD single points in PySCF, in four functionals in SMD water, and in ωB97M-V also in C-PCM and a vacuum, 12 runs (31 atoms): 555 to 1,390 s each on 8 vCPUs (AMD EPYC, Intel Xeon).", "search by a learned potential (OrbMol-v2) plus a model of solvation, 2 runs (3 to 9 atoms): 10 to 208 s each on 4 vCPUs (AMD EPYC).", "relaxation of the lowest candidates by B3LYP-D4 in C-PCM water, in PySCF, 3 runs (3 to 22 atoms): 17 to 239 s each on 4 vCPUs (AMD EPYC).", "vibrations by B3LYP-D4 in C-PCM water, in PySCF, 2 runs (3 to 9 atoms): 7 to 62 s each on 4 vCPUs (AMD EPYC).", "search by a learned potential (OrbMol-v2) plus a model of solvation (22 atoms): 898 s on 16 vCPUs (AMD EPYC).", "vibrations by B3LYP-D4 in C-PCM water, in PySCF (22 atoms): 265 s on 16 vCPUs (AMD EPYC).", "ωB97M-V/def2-QZVPPD single point in SMD water, in PySCF, 8 runs (31 atoms): 320 to 776 s each on 16 vCPUs (AMD EPYC, Intel Xeon).", "def2-TZVPD single points in PySCF, in four functionals in SMD water, and in ωB97M-V also in C-PCM and a vacuum, 3 runs (3 to 22 atoms): 18 to 389 s each on 4 vCPUs (AMD EPYC, Intel Xeon).", "ωB97M-V/def2-QZVPPD single point in SMD water, in PySCF (9 atoms): 47 s on 4 vCPUs (AMD EPYC).", "ωB97M-V/def2-QZVPPD single point in SMD water, in PySCF (22 atoms): 169 s on 8 vCPUs (AMD EPYC)."]}